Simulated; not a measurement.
{"series": "added X (11.2 per nm², or 1 for each (1×1) cell of the unreconstructed face), on bare TiN(100)", "what_changes": "the halogen X", "about": "These values are gathered from the members' own records, and the series may have further members that aren't given here. A pair of members is compared in the methods that have both. The methods disagree on it if two put it in opposite orders, each by more than any stated margin, and it's otherwise too close to tell if one is within that margin. Signs are counted likewise. A percentage is null where the mean size is within the margin. Agreement between methods doesn't show that they're right.", "quantities": [{"quantity": "the mean energy of 1/2 X₂(g) → X(surface), in eV", "methods_and_checks": ["r²SCAN+rVV10, on the lowest structures that a search on learned potentials and DFT's relaxations found. A mean or a change counts from the starting surface. RPBE and rev-vdW-DF2 are single points on the r²SCAN+rVV10 structures and lattice, and of those only rev-vdW-DF2 has dispersion. The cell keeps the untreated lattice, so a modified layer can be strained. Energies have no zero-point, thermal or spin–orbit terms, and none is a barrier. These values haven't been checked against measurements."], "members": [{"member": "F", "note": "The added atoms lie on the surface, and break none of its back bonds. Its own record lists a doubt.", "r²SCAN+rVV10": -4.32, "RPBE": -3.74, "rev-vdW-DF2": -3.99}, {"member": "Cl", "note": "Back bonds broken in the cell: 5. Added atoms that lie beneath a neighbour: 0. Atoms other than H, N, O, S and halogens that lie over 1.2 Å from the starting places that they best match: 1 Ti (up to 5.3 Å; 1 lifted by over 1.5 Å, and at most 2.5). New bonds among the surface's own atoms: 1 Ti–N.", "r²SCAN+rVV10": -2.06, "RPBE": -1.38, "rev-vdW-DF2": -1.79}, {"member": "Br", "note": "Back bonds broken in the cell: 5. Added atoms that lie beneath a neighbour: 2. Atoms other than H, N, O, S and halogens that lie over 1.2 Å from the starting places that they best match: 1 Ti (up to 6.4 Å; 1 lifted by over 1.5 Å, and at most 4.5).", "r²SCAN+rVV10": -1.61, "RPBE": -1.05, "rev-vdW-DF2": -1.36}, {"member": "I", "note": "Back bonds broken in the cell: 5. Added atoms that lie beneath a neighbour: 3. Atoms other than H, N, O, S and halogens that lie over 1.2 Å from the starting places that they best match: 1 Ti (up to 6.7 Å; 1 lifted by over 1.5 Å, and at most 4.8). DFT also reached a lower structure, which doesn't count, as TiI₄ had come off it. The lowest that doesn't count lies 0.61 eV a cell below this one (7% of the first reaction's size).", "r²SCAN+rVV10": -1.03, "RPBE": -0.42, "rev-vdW-DF2": -0.84}], "agreement": {"margin": 0.03, "all methods": {"on_each_member's_sign": {"agree": 4, "disagree": 0}, "on_each_pair's_order": {"agree": 6, "disagree": 0}}, "RPBE against r²SCAN+rVV10": {"on_each_member's_sign": {"agree": 4, "disagree": 0}, "on_each_pair's_order": {"agree": 6, "disagree": 0}, "mean_difference": 0.608, "mean_absolute_difference_as_percent_of_the_mean_size": 26.9, "mean_absolute_difference_in_changes_between_members_as_percent_of_their_mean_size": 3.8}, "rev-vdW-DF2 against r²SCAN+rVV10": {"on_each_member's_sign": {"agree": 4, "disagree": 0}, "on_each_pair's_order": {"agree": 6, "disagree": 0}, "mean_difference": 0.26, "mean_absolute_difference_as_percent_of_the_mean_size": 11.5, "mean_absolute_difference_in_changes_between_members_as_percent_of_their_mean_size": 4.3}}}, {"quantity": "the change of the work function, in eV", "methods_and_checks": [{"for": ["F"], "about": "r²SCAN+rVV10, on the lowest structures that a search on learned potentials and DFT's relaxations found. A mean or a change counts from the starting surface. RPBE and rev-vdW-DF2 are single points on the r²SCAN+rVV10 structures and lattice, and of those only rev-vdW-DF2 has dispersion. The cell keeps the untreated lattice, so a modified layer can be strained. Energies have no zero-point, thermal or spin–orbit terms, and none is a barrier. These values haven't been checked against measurements."}, {"for": ["Cl", "Br", "I"], "about": "r²SCAN+rVV10, on the lowest structures that a search on learned potentials and DFT's relaxations found. A mean or a change counts from the starting surface. RPBE and rev-vdW-DF2 are single points on the r²SCAN+rVV10 structures and lattice, and of those only rev-vdW-DF2 has dispersion. The cell keeps the untreated lattice, so a modified layer can be strained. Energies have no zero-point, thermal or spin–orbit terms, and none is a barrier. These values haven't been checked against measurements. A rebuilt layer's shift of levels depends on the structure that its search ended in, which all the methods share. In 76 such layers a second search moved it by a mean 22% (0.24 eV) in r²SCAN+rVV10, and by up to 2 eV, with a change of sign. It moved 78 plain overlayers' shifts by a mean 4%, and seven of those by 0.05 to 0.5 eV."}], "members": [{"member": "F", "note": "Its own record lists a doubt.", "r²SCAN+rVV10": 4.49, "RPBE": 4.32, "rev-vdW-DF2": 4.14}, {"member": "Cl", "r²SCAN+rVV10": 3.33, "RPBE": 3.28, "rev-vdW-DF2": 2.99}, {"member": "Br", "r²SCAN+rVV10": 3.02, "RPBE": 2.94, "rev-vdW-DF2": 2.64}, {"member": "I", "r²SCAN+rVV10": 2.87, "RPBE": 2.76, "rev-vdW-DF2": 2.44}], "agreement": {"margin": 0.03, "all methods": {"on_each_member's_sign": {"agree": 4, "disagree": 0}, "on_each_pair's_order": {"agree": 6, "disagree": 0}}, "RPBE against r²SCAN+rVV10": {"on_each_member's_sign": {"agree": 4, "disagree": 0}, "on_each_pair's_order": {"agree": 6, "disagree": 0}, "mean_difference": -0.103, "mean_absolute_difference_as_percent_of_the_mean_size": 3.0, "mean_absolute_difference_in_changes_between_members_as_percent_of_their_mean_size": 7.5}, "rev-vdW-DF2 against r²SCAN+rVV10": {"on_each_member's_sign": {"agree": 4, "disagree": 0}, "on_each_pair's_order": {"agree": 6, "disagree": 0}, "mean_difference": -0.375, "mean_absolute_difference_as_percent_of_the_mean_size": 10.9, "mean_absolute_difference_in_changes_between_members_as_percent_of_their_mean_size": 5.8}}}, {"quantity": "the energy to take off TiX(g), in eV", "methods_and_checks": ["r²SCAN+rVV10. Each value is one local removal from the lowest structure that a search found, with ligands from within 5 Å. What stays behind was only relaxed, so a value is an upper bound, and can jump by several eV between members with the atom that was within reach and how well its hole heals. All the methods share those structures, so their agreement doesn't make such a jump a trend in etching. None has been checked against a measurement. RPBE and rev-vdW-DF2 are single points on the r²SCAN+rVV10 structures and lattice, and of those only rev-vdW-DF2 has dispersion. The cell keeps the untreated lattice, so a modified layer can be strained. Energies have no zero-point, thermal or spin–orbit terms, and none is a barrier."], "members": [{"member": "F", "note": "Bonds cut: 5 Ti–N. It had 1 of its 1 ligand already. Its own record lists a doubt.", "r²SCAN+rVV10": 7.53, "RPBE": 6.26, "rev-vdW-DF2": 7.75}, {"member": "Cl", "note": "Bonds cut: 1 Ti–N and 4 Ti–Cl. It had 1 of its 1 ligand already.", "r²SCAN+rVV10": 6.71, "RPBE": 5.77, "rev-vdW-DF2": 7.03}], "agreement": {"margin": 0.03, "all methods": {"on_each_member's_sign": {"agree": 2, "disagree": 0}, "on_each_pair's_order": {"agree": 1, "disagree": 0}}, "RPBE against r²SCAN+rVV10": {"on_each_member's_sign": {"agree": 2, "disagree": 0}, "on_each_pair's_order": {"agree": 1, "disagree": 0}, "mean_difference": -1.11, "mean_absolute_difference_as_percent_of_the_mean_size": 15.5, "mean_absolute_difference_in_changes_between_members_as_percent_of_their_mean_size": 40.2}, "rev-vdW-DF2 against r²SCAN+rVV10": {"on_each_member's_sign": {"agree": 2, "disagree": 0}, "on_each_pair's_order": {"agree": 1, "disagree": 0}, "mean_difference": 0.27, "mean_absolute_difference_as_percent_of_the_mean_size": 3.8, "mean_absolute_difference_in_changes_between_members_as_percent_of_their_mean_size": 12.2}}}, {"quantity": "the energy to take off TiX₄(g), in eV", "methods_and_checks": ["r²SCAN+rVV10. Each value is one local removal from the lowest structure that a search found, with ligands from within 5 Å. What stays behind was only relaxed, so a value is an upper bound, and can jump by several eV between members with the atom that was within reach and how well its hole heals. All the methods share those structures, so their agreement doesn't make such a jump a trend in etching. None has been checked against a measurement. RPBE and rev-vdW-DF2 are single points on the r²SCAN+rVV10 structures and lattice, and of those only rev-vdW-DF2 has dispersion. The cell keeps the untreated lattice, so a modified layer can be strained. Energies have no zero-point, thermal or spin–orbit terms, and none is a barrier."], "members": [{"member": "F", "note": "Bonds cut: 5 Ti–N and 3 Ti–F. It had 1 of its 4 ligands, and took 3 from other atoms. Its own record lists a doubt.", "r²SCAN+rVV10": 3.26, "RPBE": 0.99, "rev-vdW-DF2": 2.7}, {"member": "Cl", "note": "Bonds cut: 1 Ti–N and 4 Ti–Cl. It had 4 of its 4 ligands already.", "r²SCAN+rVV10": 1.58, "RPBE": -1.25, "rev-vdW-DF2": 1.31}, {"member": "Br", "note": "Bonds cut: 2 Ti–Br. It had 4 of its 4 ligands already.", "r²SCAN+rVV10": 0.49, "RPBE": -1.21, "rev-vdW-DF2": 0.35}, {"member": "I", "note": "Bonds cut: 3 Ti–I. It had 4 of its 4 ligands already.", "r²SCAN+rVV10": -0.02, "RPBE": -1.96, "rev-vdW-DF2": 0.0}], "agreement": {"margin": 0.03, "all methods": {"on_each_member's_sign": {"agree": 1, "disagree": 2, "too_close_to_tell": 1}, "on_each_pair's_order": {"agree": 5, "disagree": 1}}, "RPBE against r²SCAN+rVV10": {"on_each_member's_sign": {"agree": 1, "disagree": 2, "too_close_to_tell": 1}, "on_each_pair's_order": {"agree": 5, "disagree": 1}, "mean_difference": -2.19, "mean_absolute_difference_as_percent_of_the_mean_size": 163.4, "mean_absolute_difference_in_changes_between_members_as_percent_of_their_mean_size": 34.0}, "rev-vdW-DF2 against r²SCAN+rVV10": {"on_each_member's_sign": {"agree": 3, "disagree": 0, "too_close_to_tell": 1}, "on_each_pair's_order": {"agree": 6, "disagree": 0}, "mean_difference": -0.237, "mean_absolute_difference_as_percent_of_the_mean_size": 18.5, "mean_absolute_difference_in_changes_between_members_as_percent_of_their_mean_size": 17.1}}}, {"quantity": "the energy to take off TiX₃(g), in eV", "methods_and_checks": ["r²SCAN+rVV10. Each value is one local removal from the lowest structure that a search found, with ligands from within 5 Å. What stays behind was only relaxed, so a value is an upper bound, and can jump by several eV between members with the atom that was within reach and how well its hole heals. All the methods share those structures, so their agreement doesn't make such a jump a trend in etching. None has been checked against a measurement. RPBE and rev-vdW-DF2 are single points on the r²SCAN+rVV10 structures and lattice, and of those only rev-vdW-DF2 has dispersion. The cell keeps the untreated lattice, so a modified layer can be strained. Energies have no zero-point, thermal or spin–orbit terms, and none is a barrier."], "members": [{"member": "Br", "note": "Bonds cut: 2 Ti–Br. It had 3 of its 3 ligands already.", "r²SCAN+rVV10": 1.82, "RPBE": 0.82, "rev-vdW-DF2": 1.9}, {"member": "I", "note": "Bonds cut: 3 Ti–I. It had 3 of its 3 ligands already. With the rest in its lowest known form it would be 1.86 eV in r²SCAN+rVV10.", "r²SCAN+rVV10": 1.97, "RPBE": 0.72, "rev-vdW-DF2": 2.08}], "agreement": {"margin": 0.03, "all methods": {"on_each_member's_sign": {"agree": 2, "disagree": 0}, "on_each_pair's_order": {"agree": 0, "disagree": 1}}, "RPBE against r²SCAN+rVV10": {"on_each_member's_sign": {"agree": 2, "disagree": 0}, "on_each_pair's_order": {"agree": 0, "disagree": 1}, "mean_difference": -1.12, "mean_absolute_difference_as_percent_of_the_mean_size": 59.4, "mean_absolute_difference_in_changes_between_members_as_percent_of_their_mean_size": 166.7}, "rev-vdW-DF2 against r²SCAN+rVV10": {"on_each_member's_sign": {"agree": 2, "disagree": 0}, "on_each_pair's_order": {"agree": 1, "disagree": 0}, "mean_difference": 0.095, "mean_absolute_difference_as_percent_of_the_mean_size": 5.0, "mean_absolute_difference_in_changes_between_members_as_percent_of_their_mean_size": 20.0}}}]}